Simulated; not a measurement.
{"material": "C2/m Ga₂O₃(100) on P4₂/mnm SnO₂(101)", "family": "junctions of semiconductors and insulators", "design": {"substrate": "SnO2", "film": "Ga2O3", "fit": 1}, "method": "One abrupt interface between two stoichiometric slabs in vacuum, at 0 K, with the film strained to the substrate. Indices are on the axes of each space group's standard setting. Each crystal was relaxed beforehand in r²SCAN+rVV10 in VASP. The learned potential PET-MAD ranked its faces and endings, and with D3 chose the arrangement, and but for magnetic metals and some other magnets set the film's thinning and inner displacements and each slab's far face, which DFT holds as they are. r²SCAN+rVV10 in our DFT code (PAW, 480 eV, dipole correction) relaxed up to 6 Å on each side of the interface, and the same atoms of each slab alone, for up to three pairs of endings. The values are those of the pair with the highest work of separation less the cost of its two cuts, which is the potential's less what the bare slabs gain in DFT. Band edges are those of the unstrained bulk crystals in HSE06, plus any spin–orbit shift from r²SCAN in VASP, lined up by the atoms' potentials in each slab's middle, and followed to the interface along any field there.", "check_against_measurements": {"summary": "The valence offsets were compared with published measurements on 103 pairs, whatever face was measured, and the conduction offsets on 40, many of them derived from measured gaps. They were 0.91 and 0.93 eV off (root mean square). Half of the valence offsets were within 0.38 eV, but 19 missed by over 1 eV, and the worst by 3.9 eV. Sorted afterwards, those with a face that is said to be made neutral by a partly filled plane, or with a warning of a field, did no better than predicting no change, and those with a gap of over 6 eV were about 1.2 eV off. The work and the dipole are unchecked. About a fifth of the library was added after this comparison: most of its magnets, ordered alloys and semimetals, every crystal of over 24 atoms, and those with Pr, Nd or a noble gas.", "properties": {"valence offset": {"bar": "missed, with a mean error in a change of 0.92 eV, against a bar of 0.35 and 1.76 for predicting no change", "least_change_taken_as_resolved": "0.95 eV"}, "conduction offset": {"bar": "missed, with a mean error in a change of 0.70 eV, against a bar of 0.35 and 1.42 for predicting no change", "least_change_taken_as_resolved": "0.95 eV"}}}, "known_limit": "Our DFT code often warns that a k-mesh, which is shifted off Γ, lacks the crystal's symmetry. For 107 bulk crystals with that warning, the HSE06 gaps were within 0.1 eV of VASP's. Its effect on the slabs is untested.", "warnings": ["Nothing tests how far the two crystals would react in time, or whether this interface could be grown. Other faces, endings or oxygen contents can give very different values."], "substrate": {"formula": "SnO2", "space_group": "P4_2/mnm", "lattice_lengths_A": [4.752, 4.752, 3.205], "face": "(101)", "cells_in_the_ending": 1, "outer_planes_before_relaxing": "O₂, Sn₂ at 0.8 Å, O₂ at 1.6 Å, O₂ at 2.7 Å", "on_the_relaxed_bare_face": "each element's outermost atom lies at a depth of 0.0 Å for O and 0.9 Å for Sn", "hse06_gap_eV": 2.85, "r2scan_rvv10_gap_without_spin_orbit_coupling_eV": 1.75, "spin_orbit_coupling_included": true, "bare_ionisation_energy_eV": 8.71, "bare_electron_affinity_eV": 5.85}, "film": {"formula": "Ga2O3", "space_group": "C2/m", "lattice_lengths_A": [12.235, 3.04, 5.807], "face": "(100)", "cells_in_the_ending": 1, "outer_planes_before_relaxing": "GaO₂, Ga at 1.0 Å, O₂ at 2.1 Å", "on_the_relaxed_bare_face": "each element's outermost atom lies at a depth of 0.0 Å for O and 0.2 Å for Ga", "note": "The lattice lengths are the unstrained crystal's, and the bare levels the strained film's.", "hse06_gap_eV": 4.17, "r2scan_rvv10_gap_without_spin_orbit_coupling_eV": 2.97, "spin_orbit_coupling_included": true, "bare_ionisation_energy_eV": 8.04, "bare_electron_affinity_eV": 3.87}, "fit": "3 cells of Ga₂O₃(100) on 2 of SnO₂(101), with [001] along [10-1], in 54.5 Å² and 204 atoms; the film is strained by +4.2% and −1.3% in the plane and −1.5% along its normal", "values": {"valence_offset_eV": 0.09, "conduction_offset_eV": 1.41, "work_of_separation_J_per_m2": 1.56, "shortest_distance_across_A": 1.87, "interface_dipole_eV": -0.57, "alignment": "between types I and II, as the two valence edges are nearly level"}, "standard_errors": {}, "definitions": {"valence_offset_eV": "The film's valence edge less the substrate's.", "conduction_offset_eV": "The film's conduction edge less the substrate's.", "work_of_separation_J_per_m2": "The energy to part the interface into two relaxed slabs, with the film still strained.", "shortest_distance_across_A": "The shortest distance between an atom of the substrate and one of the film.", "interface_dipole_eV": "How far joining raises the film's levels against the substrate's, from where a common vacuum level puts them."}, "search": ["the learned potential PET-MAD, with D3's dispersion, relaxed 32 placings, and has a work of separation of 1.47 J/m² for this one", "SnO₂ ends, before relaxing and in one cell of its face, in O₂, Sn₂ at 0.8 Å, O₂ at 1.6 Å, O₂ at 2.7 Å", "Ga₂O₃ ends, before relaxing and in one cell of its face, in GaO₂, Ga at 1.0 Å, O₂ at 2.1 Å"], "other_endings": [], "bonding": "shortest distance across 1.87 Å (Ga–O, the film's atom first); contacts within 1.17 times their covalent radii and 0.7 Å of both atoms' shortest: Ga–O 5.5 per nm² at 1.87–2.16 Å, O–Sn 7.3 per nm² at 2.03–2.38 Å", "structure": {"cell_A": [[0.0, 5.732, 0.0], [-9.504, 0.0, 0.0], [0.0, 0.0, 53.76]], "symbols": "O O Sn Sn O O O O Sn Sn O O O O Sn Sn O O O O Sn Sn O O O O Sn Sn O O O O Sn Sn O O O O Sn Sn O O O O Sn Sn O O O O Sn Sn O O O O Sn Sn O O O O Sn Sn O O O O Sn Sn O O O O Sn Sn O O O O Sn Sn O O O O Ga Ga O O Ga Ga O O O O Ga Ga O O Ga Ga O O O O Ga Ga O O Ga Ga O O O O Ga Ga O O Ga Ga O O O O Ga Ga O O Ga Ga O O O O Ga Ga O O Ga Ga O O O O Ga Ga O O Ga Ga O O O O Ga Ga O O Ga Ga O O O O Ga Ga O O Ga Ga O O O O Ga Ga O O Ga Ga O O O O Ga Ga O O Ga Ga O O O O Ga Ga O O Ga Ga O O", "substrate_atoms": 84, "positions_from_the_learned_potential_A": [[-3.26, 3.85, 6.65], [-3.88, 0.99, 6.65], [-4.57, 5.09, 7.52], [-2.56, 2.23, 7.52], [-1.47, 0.51, 8.22], [-0.91, 3.38, 8.22], [-3.3, 2.03, 9.4], [-3.83, 4.89, 9.4], [-4.78, 3.22, 10.13], [-2.34, 0.36, 10.13], [-1.45, 4.43, 10.95], [-0.93, 1.57, 10.95], [-3.3, 0.23, 11.98], [-3.83, 3.1, 11.98], [-4.75, 1.44, 12.79], [-2.38, 4.3, 12.79], [-1.45, 2.64, 13.6], [-0.92, 5.51, 13.6], [-3.3, 4.17, 14.63], [-3.83, 1.31, 14.63], [-4.75, 5.38, 15.45], [-2.38, 2.51, 15.45], [-1.45, 0.85, 16.26], [-0.92, 3.71, 16.26], [-3.3, 2.38, 17.29], [-3.83, 5.25, 17.29], [-4.75, 3.58, 18.1], [-2.38, 0.72, 18.1], [-1.45, 4.79, 18.91], [-0.92, 1.92, 18.91], [-3.33, 0.55, 19.91], [-3.82, 3.43, 19.93], [-4.77, 1.78, 20.73], [-2.38, 4.65, 20.72], [-1.4, 3.05, 21.57], [-0.94, 0.14, 21.55], [-3.36, 4.45, 22.55], [-3.73, 1.57, 22.47], [-4.73, 5.67, 23.34], [-2.41, 2.82, 23.34], [-1.66, 1.13, 24.1], [-1.22, 4.09, 24.33], [-8.01, 3.85, 6.65], [-8.63, 0.99, 6.65], [-9.32, 5.09, 7.52], [-7.31, 2.23, 7.52], [-6.22, 0.51, 8.22], [-5.66, 3.38, 8.22], [-8.05, 2.03, 9.4], [-8.58, 4.89, 9.4], [-0.03, 3.22, 10.13], [-7.1, 0.36, 10.13], [-6.2, 4.43, 10.95], [-5.68, 1.57, 10.95], [-8.05, 0.23, 11.98], [-8.58, 3.1, 11.98], [0.0, 1.44, 12.79], [-7.13, 4.3, 12.79], [-6.2, 2.64, 13.6], [-5.68, 5.51, 13.6], [-8.05, 4.17, 14.63], [-8.58, 1.31, 14.63], [0.0, 5.38, 15.45], [-7.13, 2.51, 15.45], [-6.2, 0.85, 16.26], [-5.68, 3.71, 16.26], [-8.05, 2.38, 17.29], [-8.58, 5.25, 17.29], [0.0, 3.58, 18.1], [-7.13, 0.72, 18.1], [-6.2, 4.79, 18.91], [-5.68, 1.92, 18.91], [-8.05, 0.59, 19.96], [-8.57, 3.44, 19.95], [-9.47, 1.8, 20.8], [-7.16, 4.66, 20.76], [-6.18, 3.04, 21.57], [-5.72, 0.15, 21.56], [-8.12, 4.48, 22.62], [-8.57, 1.62, 22.74], [-0.15, 5.61, 23.42], [-7.03, 2.91, 23.44], [-5.75, 1.49, 24.13], [-5.77, 4.3, 24.34], [-2.04, 1.13, 47.11], [-2.03, 4.41, 47.09], [-0.45, 5.64, 46.86], [-2.04, 2.76, 46.23], [-0.45, 2.75, 45.23], [-0.45, 5.66, 44.97], [-2.04, 5.63, 44.03], [-3.62, 2.87, 43.29], [-2.04, 4.02, 43.18], [-2.04, 1.49, 43.1], [-0.45, 2.64, 41.31], [-3.62, 0.08, 41.2], [-2.04, 1.25, 41.15], [-0.45, 4.21, 40.31], [-2.04, 4.17, 39.33], [-2.04, 1.4, 39.23], [-0.45, 1.36, 38.26], [-2.04, 4.32, 37.41], [-0.45, 5.49, 37.37], [-0.45, 2.93, 37.26], [-2.04, 4.08, 35.46], [-2.04, 1.52, 35.35], [-0.45, 2.69, 35.3], [-2.04, 5.65, 34.46], [-0.45, 5.61, 33.48], [-0.45, 2.84, 33.38], [-2.04, 2.79, 32.4], [-3.62, 0.03, 31.56], [-2.04, 1.2, 31.51], [-2.04, 4.36, 31.41], [-0.51, 5.55, 29.62], [-3.58, 3.08, 29.52], [-2.01, 4.23, 29.39], [-0.53, 1.42, 28.69], [-2.15, 1.22, 27.76], [-1.99, 4.33, 27.36], [-0.39, 4.1, 26.29], [-2.13, 1.38, 25.9], [-0.52, 2.28, 26.19], [-9.07, 5.58, 25.35], [-5.21, 1.13, 47.11], [-5.2, 4.41, 47.09], [-3.62, 5.64, 46.86], [-5.2, 2.76, 46.23], [-3.62, 2.75, 45.23], [-3.62, 5.66, 44.97], [-5.2, 5.63, 44.03], [-6.79, 2.87, 43.29], [-5.21, 4.02, 43.18], [-5.2, 1.49, 43.1], [-3.62, 2.64, 41.31], [-6.79, 0.08, 41.2], [-5.2, 1.25, 41.15], [-3.62, 4.21, 40.31], [-5.2, 4.17, 39.33], [-5.2, 1.4, 39.23], [-3.62, 1.36, 38.26], [-5.2, 4.32, 37.41], [-3.62, 5.49, 37.37], [-3.62, 2.93, 37.26], [-5.2, 4.08, 35.46], [-5.2, 1.52, 35.35], [-3.62, 2.69, 35.3], [-5.2, 5.65, 34.46], [-3.62, 5.61, 33.48], [-3.62, 2.84, 33.38], [-5.2, 2.79, 32.4], [-6.79, 0.03, 31.56], [-5.2, 1.2, 31.51], [-5.2, 4.36, 31.41], [-3.64, 5.53, 29.62], [-6.75, 2.96, 29.54], [-5.23, 4.14, 29.41], [-3.6, 1.43, 28.82], [-5.07, 1.54, 27.75], [-5.23, 4.2, 27.4], [-3.62, 4.25, 26.49], [-5.12, 1.37, 25.89], [-3.51, 2.68, 25.45], [-3.72, 0.1, 25.48], [-8.37, 1.13, 47.11], [-8.37, 4.41, 47.09], [-6.79, 5.64, 46.86], [-8.37, 2.76, 46.23], [-6.79, 2.75, 45.23], [-6.79, 5.66, 44.97], [-8.37, 5.63, 44.03], [-0.45, 2.87, 43.29], [-8.37, 4.02, 43.18], [-8.37, 1.49, 43.1], [-6.79, 2.64, 41.31], [-0.45, 0.08, 41.2], [-8.37, 1.25, 41.15], [-6.79, 4.21, 40.31], [-8.37, 4.17, 39.33], [-8.37, 1.4, 39.23], [-6.79, 1.36, 38.26], [-8.37, 4.32, 37.41], [-6.79, 5.49, 37.37], [-6.79, 2.93, 37.26], [-8.37, 4.08, 35.46], [-8.37, 1.52, 35.35], [-6.79, 2.69, 35.3], [-8.37, 5.65, 34.46], [-6.79, 5.61, 33.48], [-6.79, 2.84, 33.38], [-8.37, 2.79, 32.4], [-0.45, 0.03, 31.56], [-8.37, 1.2, 31.51], [-8.37, 4.36, 31.41], [-6.71, 5.51, 29.61], [-0.51, 3.02, 29.54], [-8.37, 4.09, 29.4], [-6.71, 1.35, 28.66], [-8.38, 1.37, 27.97], [-8.39, 4.26, 27.52], [-6.84, 4.4, 26.37], [-8.37, 1.4, 26.12], [-7.62, 2.96, 25.38], [-6.72, 0.48, 26.29]], "relaxed_positions_A": [[-3.26, 3.85, 6.65], [-3.88, 0.99, 6.65], [-4.57, 5.09, 7.52], [-2.56, 2.23, 7.52], [-1.47, 0.51, 8.22], [-0.91, 3.38, 8.22], [-3.3, 2.03, 9.4], [-3.83, 4.89, 9.4], [-4.78, 3.22, 10.13], [-2.34, 0.36, 10.13], [-1.45, 4.43, 10.95], [-0.93, 1.57, 10.95], [-3.3, 0.23, 11.98], [-3.83, 3.1, 11.98], [-4.75, 1.44, 12.79], [-2.38, 4.3, 12.79], [-1.45, 2.64, 13.6], [-0.92, 5.51, 13.6], [-3.3, 4.17, 14.63], [-3.83, 1.31, 14.63], [-4.75, 5.38, 15.45], [-2.38, 2.51, 15.45], [-1.45, 0.85, 16.26], [-0.92, 3.71, 16.26], [-3.3, 2.38, 17.29], [-3.83, 5.25, 17.29], [-4.75, 3.58, 18.1], [-2.38, 0.72, 18.1], [-1.45, 4.79, 18.91], [-0.92, 1.92, 18.91], [-3.33, 0.56, 19.91], [-3.81, 3.43, 19.93], [-4.76, 1.79, 20.73], [-2.38, 4.66, 20.72], [-1.4, 3.04, 21.56], [-0.94, 0.14, 21.54], [-3.36, 4.46, 22.53], [-3.72, 1.57, 22.46], [-4.73, 5.67, 23.34], [-2.41, 2.83, 23.34], [-1.66, 1.13, 24.09], [-1.21, 4.08, 24.31], [-8.01, 3.85, 6.65], [-8.63, 0.99, 6.65], [-9.32, 5.09, 7.52], [-7.31, 2.23, 7.52], [-6.22, 0.51, 8.22], [-5.66, 3.38, 8.22], [-8.05, 2.03, 9.4], [-8.58, 4.89, 9.4], [-0.03, 3.22, 10.13], [-7.1, 0.36, 10.13], [-6.2, 4.43, 10.95], [-5.68, 1.57, 10.95], [-8.05, 0.23, 11.98], [-8.58, 3.1, 11.98], [0.0, 1.44, 12.79], [-7.13, 4.3, 12.79], [-6.2, 2.64, 13.6], [-5.68, 5.51, 13.6], [-8.05, 4.17, 14.63], [-8.58, 1.31, 14.63], [0.0, 5.38, 15.45], [-7.13, 2.51, 15.45], [-6.2, 0.85, 16.26], [-5.68, 3.71, 16.26], [-8.05, 2.38, 17.29], [-8.58, 5.25, 17.29], [0.0, 3.58, 18.1], [-7.13, 0.72, 18.1], [-6.2, 4.79, 18.91], [-5.68, 1.92, 18.91], [-8.05, 0.6, 19.96], [-8.57, 3.45, 19.95], [-9.47, 1.81, 20.81], [-7.16, 4.67, 20.77], [-6.19, 3.03, 21.57], [-5.72, 0.15, 21.55], [-8.12, 4.49, 22.62], [-8.57, 1.63, 22.74], [-0.15, 5.62, 23.42], [-7.02, 2.92, 23.44], [-5.73, 1.5, 24.12], [-5.75, 4.29, 24.3], [-2.04, 1.14, 47.12], [-2.04, 4.42, 47.1], [-0.46, 5.65, 46.86], [-2.04, 2.78, 46.24], [-0.46, 2.76, 45.23], [-0.46, 5.67, 44.98], [-2.04, 5.64, 44.03], [-3.63, 2.88, 43.29], [-2.04, 4.03, 43.19], [-2.04, 1.5, 43.1], [-0.46, 2.66, 41.31], [-3.63, 0.09, 41.21], [-2.04, 1.26, 41.16], [-0.46, 4.23, 40.32], [-2.04, 4.19, 39.34], [-2.04, 1.41, 39.24], [-0.46, 1.37, 38.26], [-2.04, 4.33, 37.42], [-0.46, 5.5, 37.37], [-0.46, 2.94, 37.26], [-2.04, 4.09, 35.46], [-2.04, 1.53, 35.35], [-0.46, 2.7, 35.3], [-2.04, 5.66, 34.46], [-0.46, 5.62, 33.48], [-0.46, 2.85, 33.39], [-2.04, 2.81, 32.41], [-3.63, 0.04, 31.57], [-2.04, 1.21, 31.52], [-2.04, 4.38, 31.41], [-0.52, 5.55, 29.62], [-3.59, 3.08, 29.52], [-2.01, 4.23, 29.41], [-0.54, 1.42, 28.68], [-2.15, 1.23, 27.75], [-2.0, 4.33, 27.37], [-0.4, 4.11, 26.32], [-2.13, 1.38, 25.89], [-0.52, 2.29, 26.19], [-9.12, 5.59, 25.38], [-5.21, 1.14, 47.12], [-5.21, 4.42, 47.1], [-3.63, 5.65, 46.86], [-5.21, 2.78, 46.24], [-3.63, 2.76, 45.23], [-3.63, 5.67, 44.98], [-5.21, 5.64, 44.03], [-6.8, 2.88, 43.29], [-5.21, 4.03, 43.19], [-5.21, 1.5, 43.1], [-3.63, 2.66, 41.31], [-6.8, 0.09, 41.21], [-5.21, 1.26, 41.16], [-3.63, 4.23, 40.32], [-5.21, 4.19, 39.34], [-5.21, 1.41, 39.24], [-3.63, 1.37, 38.26], [-5.21, 4.33, 37.42], [-3.63, 5.5, 37.37], [-3.63, 2.94, 37.26], [-5.21, 4.09, 35.46], [-5.21, 1.53, 35.35], [-3.63, 2.7, 35.3], [-5.21, 5.66, 34.46], [-3.63, 5.62, 33.48], [-3.63, 2.85, 33.39], [-5.21, 2.81, 32.41], [-6.8, 0.04, 31.57], [-5.21, 1.21, 31.52], [-5.21, 4.38, 31.41], [-3.65, 5.54, 29.62], [-6.76, 2.98, 29.54], [-5.23, 4.16, 29.43], [-3.62, 1.43, 28.81], [-5.09, 1.53, 27.75], [-5.23, 4.2, 27.42], [-3.63, 4.25, 26.49], [-5.13, 1.37, 25.89], [-3.51, 2.68, 25.45], [-3.73, 0.1, 25.47], [-8.38, 1.14, 47.12], [-8.38, 4.42, 47.1], [-6.8, 5.65, 46.86], [-8.38, 2.78, 46.24], [-6.79, 2.76, 45.23], [-6.8, 5.67, 44.98], [-8.38, 5.64, 44.03], [-0.46, 2.88, 43.29], [-8.38, 4.03, 43.19], [-8.38, 1.5, 43.1], [-6.8, 2.66, 41.31], [-0.46, 0.09, 41.21], [-8.38, 1.26, 41.16], [-6.8, 4.23, 40.32], [-8.38, 4.19, 39.34], [-8.38, 1.41, 39.24], [-6.8, 1.37, 38.26], [-8.38, 4.33, 37.42], [-6.8, 5.5, 37.37], [-6.8, 2.94, 37.26], [-8.38, 4.09, 35.46], [-8.38, 1.53, 35.35], [-6.8, 2.7, 35.3], [-8.38, 5.66, 34.46], [-6.8, 5.62, 33.48], [-6.79, 2.85, 33.39], [-8.38, 2.81, 32.41], [-0.46, 0.04, 31.57], [-8.38, 1.21, 31.52], [-8.38, 4.38, 31.41], [-6.72, 5.52, 29.61], [-0.52, 3.02, 29.53], [-8.38, 4.1, 29.42], [-6.71, 1.37, 28.69], [-8.38, 1.38, 27.97], [-8.4, 4.27, 27.54], [-6.86, 4.39, 26.42], [-8.37, 1.4, 26.13], [-7.59, 2.96, 25.4], [-6.73, 0.46, 26.23]], "largest_force_eV_per_A": 0.066}, "run_times": ["structure search with the learned potential PET-MAD and D3 (204 atoms): 735 s on 16 vCPUs (AMD EPYC).", "r²SCAN+rVV10 potentials and edges of a bulk crystal in our DFT code, 2 runs (6 to 10 atoms): 6 s each on 16 vCPUs (AMD EPYC, Intel Xeon).", "HSE06 band edges of a bulk crystal in our DFT code, 2 runs (6 to 10 atoms): 5 to 10 s each on 16 vCPUs (AMD EPYC).", "r²SCAN+rVV10 relaxation of a slab in our DFT code, 3 runs (84 to 204 atoms): 59 to 582 s each on 16 vCPUs (AMD EPYC).", "r²SCAN+rVV10 single point of a slab in our DFT code, 3 runs (84 to 204 atoms): 32 to 140 s each on 16 vCPUs (AMD EPYC)."]}